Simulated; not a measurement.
{"material": "Cmmm Nb₅B₆(010) on P6₃mc MgTe(10-10)", "family": "metals on semiconductors and insulators", "design": {"substrate": "MgTe", "film": "Nb5B6", "fit": 1}, "method": "One abrupt interface between two stoichiometric slabs in vacuum, at 0 K, with the film strained to the substrate. Indices are on the axes of each space group's standard setting. Each crystal was relaxed beforehand in r²SCAN+rVV10 in VASP. The learned potential PET-MAD ranked its faces and endings, and with D3 chose the arrangement, and but for magnetic metals and some other magnets set the film's thinning and inner displacements and each slab's far face, which DFT holds as they are. r²SCAN+rVV10 in our DFT code (PAW, 480 eV, dipole correction) relaxed up to 6 Å on each side of the interface, and the same atoms of each slab alone, for up to three pairs of endings. The values are those of the pair with the highest work of separation less the cost of its two cuts, which is the potential's less what the bare slabs gain in DFT. Band edges are those of the unstrained bulk crystals in HSE06, plus any spin–orbit shift from r²SCAN in VASP, lined up by the atoms' potentials in each slab's middle, and followed to the interface along any field there.", "check_against_measurements": {"summary": "The barriers were compared with published measurements on 249 pairs, whatever face was measured and with a pair's two barriers related by its measured gap, and were 0.45 eV off for electrons and 0.53 for holes (root mean square), with the largest misses on wide gaps. Their differences between two substrates under one metal beat predicting none, though for electrons only narrowly without the gaps of over 5 eV, but those between two metals on one substrate didn't: they were 0.44 eV off against 0.38, though 70% of those measured at 0.2 eV or more had the right sign. The works were compared with those of 62 pairs, mostly from liquid drops on ceramics or glass and then raised by 28% (the median by which the solid metals' calculated surface energies exceed their liquids' measured surface tensions), and were 0.76 J/m² too high on average, most of all on nitrides, SiC and diamond, and their differences were worse than predicting none (1.04 against 0.54 J/m²). The dipole is unchecked. Where two metals' barriers were calculated to differ by 0.65 eV or more, the measured difference was typically a third of that, so a ranking of metals is the calculation's, and may not hold in real contacts. The 25 electron barriers that were calculated at 0.6 eV or less, with 1.5 eV or more for holes, were 0.5 eV too low on average. About a fifth of the library was added after this comparison: most of its magnets, ordered alloys and semimetals, every crystal of over 24 atoms, and those with Pr, Nd or a noble gas. Eleven electron barriers with those metals, seven of them Cr's, were then 0.77 eV off, or 0.43 without Cr on BN, which was 2.2 eV too low. Three more were stopped unfinished.", "properties": {"electron barrier": {"bar": "missed, with an error in a change of substrate of 0.63 eV, against a bar of 0.40 and 1.31 for predicting no change", "least_change_taken_as_resolved": "0.65 eV"}, "hole barrier": {"bar": "missed, with an error in a change of substrate of 0.80 eV, against a bar of 0.40 and 1.71 for predicting no change", "least_change_taken_as_resolved": "0.8 eV"}}, "failed": {"a barrier's change between two metals on one substrate": "an error of 0.44 eV, against a bar of 0.40 and 0.38 for predicting no change", "work of separation": "an error in a change of 1.04 J/m², against a bar of 0.45 and 0.54 for predicting no change"}}, "known_limit": "Against measurements of liquid metals on crystals with a gap, this method's works of separation did worse than predicting no change. They are those of ideal, clean faces, and can be many times the measured ones, above all on diamond, SiC and nitrides.", "warnings": ["Nothing tests how far the two crystals would react in time, or whether this interface could be grown. Other faces, endings or oxygen contents can give very different values."], "caution": "Some of these results are doubtful; see the notes after them.", "substrate": {"formula": "MgTe", "space_group": "P6_3mc", "lattice_lengths_A": [4.554, 4.554, 7.436], "face": "(10-10)", "cells_in_the_ending": 1, "outer_planes_before_relaxing": "MgTe, MgTe at 1.3 Å", "on_the_relaxed_bare_face": "each element's outermost atom lies at a depth of 0.0 Å for Te and 0.9 Å for Mg", "hse06_gap_eV": 3.11, "r2scan_rvv10_gap_without_spin_orbit_coupling_eV": 3.15, "spin_orbit_coupling_included": true, "bare_ionisation_energy_eV": 6.28, "bare_electron_affinity_eV": 3.17}, "film": {"formula": "Nb5B6", "space_group": "Cmmm", "lattice_lengths_A": [3.152, 22.757, 3.299], "face": "(010)", "cells_in_the_ending": 1, "outer_planes_before_relaxing": "Nb, B at 0.7 Å, B at 1.8 Å, Nb at 2.5 Å", "on_the_relaxed_bare_face": "each element's outermost atom lies at a depth of 0.0 Å for Nb and 0.8 Å for B", "note": "The lattice lengths are the unstrained crystal's, and the bare levels the strained film's.", "bare_work_function_eV": 4.19}, "fit": "10 cells of Nb₅B₆(010) on 3 of MgTe(10-10), with [10-1] along [1-21-3], in 101.6 Å² and 280 atoms; the film is strained by +2.3% and −4.5% in the plane and +0.7% along its normal", "values": {"electron_barrier_eV": 1.41, "hole_barrier_eV": 1.71, "work_of_separation_J_per_m2": 1.48, "shortest_distance_across_A": 2.7, "interface_dipole_eV": -0.39}, "standard_errors": {"interface_dipole_eV": 0.02, "shortest_distance_across_A": 0.02}, "definitions": {"electron_barrier_eV": "The substrate's conduction edge less the Fermi level.", "hole_barrier_eV": "The Fermi level less the substrate's valence edge.", "work_of_separation_J_per_m2": "The energy to part the interface into two relaxed slabs, with the film still strained.", "shortest_distance_across_A": "The shortest distance between an atom of the substrate and one of the film.", "interface_dipole_eV": "How far joining raises the film's levels against the substrate's, from where a common vacuum level puts them.", "standard_errors": "Rough allowances for tied endings, a field in a slab, charge in r²SCAN's bands or a semimetal's gap on the k-mesh. They aren't statistical, and leave out the method's own error."}, "search": ["the learned potential PET-MAD, with D3's dispersion, relaxed 32 placings of 2 pairs of endings, and has a work of separation of 1.55 J/m² for this one", "MgTe ends, before relaxing and in one cell of its face, in MgTe, MgTe at 1.3 Å", "Nb₅B₆ ends, before relaxing and in one cell of its face, in Nb, B at 0.7 Å, B at 1.8 Å, Nb at 2.5 Å"], "other_endings": ["in the same DFT with Nb₅B₆ ending in Nb, B at 0.7 Å, B at 1.7 Å, Nb at 2.6 Å, which ranks 0.02 J/m² behind: electron barrier 1.40 eV, hole barrier 1.72 eV, dipole −0.42 eV and work of separation 1.47 J/m², with a bare work function of 4.14 eV for Nb₅B₆ and B–Mg nearest across (its joined cell's furthest atom, of Mg, moved 1.51 Å; less sure, for a rearranged joined cell)", "another pair of endings ties with the first, in this ranking or in the potential's alone, so its values could have come first"], "bonding": "shortest distance across 2.70 Å (B–Mg, the film's atom first); contacts within 1.17 times their covalent radii and 0.7 Å of both atoms' shortest: Nb–Te 11.8 per nm² at 2.76–3.47 Å, Nb–Mg 16.7 per nm² at 2.85–3.56 Å", "structure": {"cell_A": [[4.554, 7.436, 0.0], [-9.109, 7.436, 0.0], [0.0, 0.0, 53.76]], "symbols": "Mg Te Mg Te Mg Te Mg Te Mg Te Mg Te Mg Te Mg Te Mg Te Mg Te Mg Te Mg Te Mg Te Mg Te Mg Te Mg Te Mg Te Mg Te Mg Te Mg Te Mg Te Mg Te Mg Te Mg Te Mg Te Mg Te Mg Te Mg Te Mg Te Mg Te Nb B B Nb B B Nb Nb B B Nb Nb B B Nb B B Nb Nb B B Nb Nb B B Nb B B Nb Nb B B Nb Nb B B Nb B B Nb Nb B B Nb Nb B B Nb B B Nb Nb B B Nb Nb B B Nb B B Nb Nb B B Nb Nb B B Nb B B Nb Nb B B Nb Nb B B Nb B B Nb Nb B B Nb Nb B B Nb B B Nb Nb B B Nb Nb B B Nb B B Nb Nb B B Nb Nb B B Nb B B Nb Nb B B Nb Nb B B Nb B B Nb Nb B B Nb Nb B B Nb B B Nb Nb B B Nb Nb B B Nb B B Nb Nb B B Nb Nb B B Nb B B Nb Nb B B Nb Nb B B Nb B B Nb Nb B B Nb Nb B B Nb B B Nb Nb B B Nb Nb B B Nb B B Nb Nb B B Nb Nb B B Nb B B Nb Nb B B Nb Nb B B Nb B B Nb Nb B B Nb", "substrate_atoms": 60, "positions_from_the_learned_potential_A": [[0.0, 6.94, 7.66], [-4.56, 4.42, 6.8], [-2.28, 11.19, 8.22], [-2.27, 8.32, 8.36], [-2.28, 7.42, 11.02], [-2.28, 12.07, 10.93], [-4.55, 11.17, 12.27], [-4.55, 8.38, 12.27], [-0.0, 7.46, 14.9], [-4.55, 4.66, 14.9], [-2.28, 11.17, 16.22], [-2.28, 8.38, 16.22], [-2.28, 7.46, 18.85], [-2.28, 12.1, 18.85], [-4.58, 10.98, 20.11], [-4.59, 8.19, 20.48], [0.19, 7.92, 22.31], [-4.71, 4.68, 23.36], [-2.72, 10.47, 24.04], [-2.04, 7.59, 23.95], [-4.55, 6.94, 7.66], [-4.56, 11.86, 6.8], [2.28, 3.75, 8.22], [-6.83, 8.32, 8.36], [-6.83, 7.42, 11.02], [2.28, 4.64, 10.93], [0.0, 3.74, 12.27], [0.0, 0.95, 12.27], [-4.55, 7.46, 14.9], [-4.55, 12.1, 14.9], [2.28, 3.74, 16.22], [-6.83, 8.38, 16.22], [-6.83, 7.46, 18.85], [2.28, 4.66, 18.85], [0.02, 3.46, 19.84], [0.01, 0.76, 20.23], [-5.16, 7.56, 23.34], [-4.48, 12.13, 22.74], [2.06, 5.29, 23.94], [-7.24, 9.64, 23.56], [-4.55, 14.38, 7.66], [-0.0, 4.42, 6.8], [-2.28, 3.75, 8.22], [2.28, 8.32, 8.36], [2.28, 7.42, 11.02], [-2.28, 4.64, 10.93], [-4.55, 3.74, 12.27], [0.0, 8.38, 12.27], [-0.0, 0.02, 14.9], [-0.0, 4.66, 14.9], [-2.28, 3.74, 16.22], [2.28, 8.38, 16.22], [2.28, 7.46, 18.85], [-2.28, 4.66, 18.85], [-4.57, 4.11, 20.34], [-0.02, 8.81, 19.81], [-8.79, 7.41, 23.04], [0.19, 5.26, 21.87], [-1.08, 4.29, 24.02], [2.48, 8.77, 23.57], [-5.11, 6.77, 46.96], [-7.16, 7.89, 46.23], [-6.7, 6.4, 45.3], [-5.57, 8.26, 44.39], [-6.71, 6.4, 43.48], [-1.69, 12.35, 42.53], [-5.11, 6.77, 41.78], [-7.16, 7.89, 39.96], [-5.11, 6.77, 39.19], [-4.65, 5.28, 38.17], [-6.7, 6.4, 37.39], [-5.57, 8.26, 35.57], [-6.7, 6.4, 34.81], [-7.16, 7.89, 33.86], [-5.11, 6.77, 32.95], [-1.69, 12.35, 32.04], [-6.7, 6.4, 31.08], [-5.56, 8.26, 30.34], [-6.72, 6.4, 28.48], [-5.56, 8.26, 27.72], [-5.1, 6.78, 26.79], [-7.12, 7.93, 25.87], [-1.01, 4.54, 46.96], [-3.06, 5.65, 46.23], [-2.61, 4.17, 45.3], [-1.47, 6.03, 44.39], [-2.61, 4.17, 43.48], [-2.15, 2.68, 42.53], [-1.01, 4.54, 41.78], [-3.06, 5.66, 39.96], [-1.01, 4.54, 39.19], [-0.55, 3.05, 38.17], [-2.61, 4.17, 37.39], [-1.47, 6.03, 35.57], [-2.6, 4.17, 34.81], [-3.06, 5.66, 33.86], [-1.01, 4.54, 32.95], [-2.15, 2.68, 32.04], [-2.6, 4.17, 31.08], [-1.46, 6.03, 30.35], [-2.61, 4.17, 28.51], [-1.48, 6.01, 27.74], [-1.02, 4.53, 26.75], [-3.09, 5.65, 25.9], [-4.2, 3.8, 46.96], [-1.7, 12.35, 46.23], [-1.24, 10.86, 45.3], [-4.65, 5.28, 44.39], [-1.24, 10.86, 43.48], [-0.78, 9.37, 42.53], [-4.2, 3.8, 41.78], [-1.69, 12.35, 39.96], [-4.2, 3.8, 39.19], [0.81, 9.75, 38.17], [-1.24, 10.86, 37.39], [-4.65, 5.28, 35.57], [-1.24, 10.86, 34.81], [-1.69, 12.35, 33.86], [-4.2, 3.8, 32.95], [-0.78, 9.37, 32.04], [-1.24, 10.86, 31.08], [-4.66, 5.28, 30.34], [-1.25, 10.87, 28.48], [-4.65, 5.29, 27.73], [-4.2, 3.77, 26.79], [-1.62, 12.42, 25.92], [-2.83, 10.49, 46.96], [-4.88, 11.6, 46.23], [-4.43, 10.12, 45.3], [-3.29, 11.98, 44.39], [-4.43, 10.12, 43.48], [-3.97, 8.63, 42.53], [-2.83, 10.49, 41.78], [-4.88, 11.6, 39.96], [-2.83, 10.49, 39.19], [-2.38, 9.0, 38.17], [-4.43, 10.12, 37.39], [-3.29, 11.98, 35.57], [-4.43, 10.12, 34.81], [-4.88, 11.6, 33.86], [-2.83, 10.49, 32.95], [-3.97, 8.63, 32.04], [-4.43, 10.12, 31.08], [-3.29, 11.98, 30.33], [-4.4, 10.13, 28.47], [-3.28, 11.98, 27.63], [-2.81, 10.51, 26.65], [-4.89, 11.61, 25.86], [-0.1, 1.57, 46.96], [-2.15, 2.68, 46.23], [2.86, 8.63, 45.3], [-0.56, 3.05, 44.39], [2.86, 8.63, 43.48], [3.32, 7.14, 42.53], [-0.1, 1.57, 41.78], [-2.15, 2.68, 39.96], [-0.1, 1.57, 39.19], [-8.75, 7.51, 38.17], [2.86, 8.63, 37.39], [-0.56, 3.05, 35.57], [2.86, 8.63, 34.81], [-2.15, 2.68, 33.86], [-0.1, 1.57, 32.95], [3.32, 7.14, 32.04], [2.86, 8.63, 31.08], [-0.55, 3.05, 30.34], [2.86, 8.62, 28.52], [-0.56, 3.05, 27.74], [-0.1, 1.56, 26.78], [-2.17, 2.62, 26.04], [1.27, 8.26, 46.96], [-0.79, 9.37, 46.23], [-0.33, 7.89, 45.3], [0.81, 9.75, 44.39], [-0.33, 7.89, 43.48], [0.13, 6.4, 42.53], [1.27, 8.26, 41.78], [-0.78, 9.37, 39.96], [1.27, 8.26, 39.19], [1.72, 6.77, 38.17], [-0.33, 7.89, 37.39], [0.81, 9.75, 35.57], [-0.33, 7.89, 34.81], [-0.78, 9.37, 33.86], [1.27, 8.26, 32.95], [0.13, 6.4, 32.04], [-0.33, 7.89, 31.08], [0.81, 9.75, 30.34], [-0.33, 7.88, 28.53], [0.81, 9.74, 27.77], [1.24, 8.24, 26.82], [-0.78, 9.3, 25.99], [-1.92, 7.51, 46.96], [-3.97, 8.63, 46.23], [-3.52, 7.14, 45.3], [-2.38, 9.0, 44.39], [-3.52, 7.14, 43.48], [-3.06, 5.66, 42.53], [-1.92, 7.51, 41.78], [-3.97, 8.63, 39.96], [-1.92, 7.51, 39.19], [-1.47, 6.03, 38.17], [-3.52, 7.14, 37.39], [-2.38, 9.0, 35.57], [-3.52, 7.14, 34.81], [-3.97, 8.63, 33.86], [-1.92, 7.52, 32.95], [-3.06, 5.66, 32.04], [-3.51, 7.14, 31.08], [-2.38, 9.0, 30.34], [-3.53, 7.14, 28.52], [-2.38, 9.01, 27.73], [-1.94, 7.5, 26.88], [-3.93, 8.58, 25.96], [-3.74, 13.46, 46.96], [3.31, 7.14, 46.23], [-5.34, 13.09, 45.3], [-8.75, 7.52, 44.39], [-5.34, 13.09, 43.48], [-4.88, 11.6, 42.53], [-3.74, 13.46, 41.78], [3.32, 7.14, 39.96], [-3.74, 13.46, 39.19], [-3.29, 11.98, 38.17], [-5.34, 13.09, 37.39], [-8.75, 7.51, 35.57], [-5.34, 13.09, 34.81], [3.32, 7.14, 33.86], [-3.74, 13.46, 32.95], [-4.88, 11.6, 32.04], [-5.34, 13.09, 31.08], [-8.75, 7.51, 30.33], [-5.33, 13.09, 28.46], [-8.74, 7.51, 27.68], [-3.74, 13.48, 26.69], [3.27, 7.21, 25.93], [2.18, 5.28, 46.96], [0.13, 6.4, 46.23], [0.58, 4.91, 45.3], [1.72, 6.77, 44.39], [0.58, 4.91, 43.48], [1.04, 3.42, 42.53], [2.18, 5.28, 41.78], [0.13, 6.4, 39.96], [2.18, 5.28, 39.19], [-6.48, 11.23, 38.17], [0.58, 4.91, 37.39], [1.72, 6.77, 35.57], [0.58, 4.91, 34.81], [0.13, 6.4, 33.86], [2.18, 5.28, 32.95], [1.04, 3.42, 32.04], [0.58, 4.91, 31.08], [1.73, 6.77, 30.34], [0.59, 4.91, 28.49], [1.72, 6.76, 27.71], [2.17, 5.29, 26.7], [0.05, 6.46, 25.96], [-6.02, 9.74, 46.96], [1.04, 3.42, 46.23], [-7.62, 9.37, 45.3], [-6.48, 11.23, 44.39], [-7.62, 9.37, 43.48], [-7.16, 7.89, 42.53], [-6.02, 9.75, 41.78], [1.04, 3.42, 39.96], [-6.02, 9.75, 39.19], [-5.56, 8.26, 38.17], [-7.62, 9.37, 37.39], [-6.48, 11.23, 35.57], [-7.61, 9.37, 34.81], [1.04, 3.42, 33.86], [-6.02, 9.75, 32.95], [-7.16, 7.89, 32.04], [-7.61, 9.37, 31.08], [-6.47, 11.23, 30.33], [-7.6, 9.37, 28.49], [-6.46, 11.24, 27.69], [-5.98, 9.75, 26.78], [1.05, 3.37, 25.97]], "relaxed_positions_A": [[0.0, 6.94, 7.66], [-4.56, 4.42, 6.8], [-2.28, 11.19, 8.22], [-2.27, 8.32, 8.36], [-2.28, 7.42, 11.02], [-2.28, 12.07, 10.93], [-4.55, 11.17, 12.27], [-4.55, 8.38, 12.27], [0.0, 7.46, 14.9], [-4.55, 4.66, 14.9], [-2.28, 11.17, 16.22], [-2.28, 8.38, 16.22], [-2.28, 7.46, 18.85], [-2.28, 12.1, 18.85], [-4.58, 10.94, 20.06], [-4.59, 8.13, 20.47], [0.17, 8.1, 22.37], [-4.66, 4.3, 23.53], [-2.81, 10.49, 24.04], [-2.1, 7.62, 23.96], [-4.55, 6.94, 7.66], [-4.56, 11.86, 6.8], [2.28, 3.75, 8.22], [-6.83, 8.32, 8.36], [-6.83, 7.42, 11.02], [2.28, 4.64, 10.93], [0.0, 3.74, 12.27], [0.0, 0.95, 12.27], [-4.55, 7.46, 14.9], [-4.55, 12.1, 14.9], [2.28, 3.74, 16.22], [-6.83, 8.38, 16.22], [-6.83, 7.46, 18.85], [2.28, 4.66, 18.85], [0.02, 3.49, 19.92], [0.01, 0.78, 20.26], [-5.24, 7.43, 23.45], [-4.45, 12.11, 22.61], [2.16, 5.31, 23.85], [-7.26, 9.72, 23.64], [-4.55, 14.38, 7.66], [-0.0, 4.42, 6.8], [-2.28, 3.75, 8.22], [2.28, 8.32, 8.36], [2.28, 7.42, 11.02], [-2.28, 4.64, 10.93], [-4.55, 3.74, 12.27], [0.0, 8.38, 12.27], [0.0, 0.02, 14.9], [0.0, 4.66, 14.9], [-2.28, 3.74, 16.22], [2.28, 8.38, 16.22], [2.28, 7.46, 18.85], [-2.28, 4.66, 18.85], [-4.57, 4.1, 20.33], [-0.01, 8.81, 19.78], [-8.67, 7.33, 23.17], [0.21, 5.42, 21.87], [-0.92, 4.22, 23.98], [2.52, 8.69, 23.65], [-5.05, 6.8, 47.04], [-7.1, 7.92, 46.32], [-6.65, 6.43, 45.38], [-5.51, 8.29, 44.48], [-6.65, 6.43, 43.57], [-1.64, 12.38, 42.62], [-5.05, 6.8, 41.87], [-7.1, 7.92, 40.05], [-5.05, 6.8, 39.27], [-4.6, 5.32, 38.25], [-6.65, 6.43, 37.48], [-5.51, 8.29, 35.65], [-6.64, 6.43, 34.9], [-7.1, 7.92, 33.94], [-5.05, 6.81, 33.03], [-1.63, 12.38, 32.12], [-6.64, 6.43, 31.16], [-5.5, 8.29, 30.42], [-6.65, 6.44, 28.55], [-5.51, 8.3, 27.75], [-5.04, 6.81, 26.85], [-7.06, 7.92, 25.92], [-0.95, 4.57, 47.04], [-3.0, 5.69, 46.32], [-2.55, 4.2, 45.38], [-1.41, 6.06, 44.48], [-2.55, 4.2, 43.57], [-2.09, 2.71, 42.62], [-0.95, 4.57, 41.87], [-3.0, 5.69, 40.05], [-0.95, 4.57, 39.27], [-0.5, 3.09, 38.25], [-2.55, 4.2, 37.48], [-1.41, 6.06, 35.65], [-2.55, 4.2, 34.9], [-3.0, 5.69, 33.94], [-0.95, 4.57, 33.03], [-2.09, 2.71, 32.12], [-2.55, 4.2, 31.16], [-1.41, 6.06, 30.43], [-2.55, 4.21, 28.58], [-1.42, 6.04, 27.78], [-0.96, 4.57, 26.85], [-3.0, 5.66, 25.94], [-4.14, 3.83, 47.04], [-1.64, 12.38, 46.32], [-1.18, 10.9, 45.38], [-4.6, 5.32, 44.48], [-1.18, 10.9, 43.57], [-0.72, 9.41, 42.62], [-4.14, 3.83, 41.87], [-1.64, 12.38, 40.05], [-4.14, 3.83, 39.27], [0.87, 9.78, 38.25], [-1.18, 10.9, 37.48], [-4.6, 5.32, 35.65], [-1.18, 10.89, 34.9], [-1.63, 12.38, 33.94], [-4.14, 3.83, 33.03], [-0.72, 9.41, 32.12], [-1.18, 10.89, 31.16], [-4.6, 5.32, 30.42], [-1.19, 10.9, 28.54], [-4.59, 5.32, 27.75], [-4.14, 3.82, 26.85], [-1.6, 12.49, 25.94], [-2.77, 10.52, 47.04], [-4.83, 11.64, 46.32], [-4.37, 10.15, 45.38], [-3.23, 12.01, 44.48], [-4.37, 10.15, 43.57], [-3.91, 8.66, 42.62], [-2.77, 10.52, 41.87], [-4.82, 11.64, 40.05], [-2.77, 10.52, 39.27], [-2.32, 9.04, 38.25], [-4.37, 10.15, 37.48], [-3.23, 12.01, 35.65], [-4.37, 10.15, 34.9], [-4.82, 11.64, 33.94], [-2.77, 10.52, 33.03], [-3.91, 8.66, 32.12], [-4.37, 10.15, 31.16], [-3.23, 12.01, 30.42], [-4.34, 10.16, 28.53], [-3.22, 12.02, 27.67], [-2.75, 10.53, 26.73], [-4.82, 11.67, 25.91], [-0.04, 1.6, 47.04], [-2.09, 2.71, 46.32], [2.92, 8.66, 45.38], [-0.5, 3.09, 44.48], [2.92, 8.66, 43.57], [3.37, 7.18, 42.62], [-0.04, 1.6, 41.87], [-2.09, 2.71, 40.05], [-0.04, 1.6, 39.27], [-8.69, 7.55, 38.25], [2.92, 8.66, 37.48], [-0.5, 3.09, 35.65], [2.92, 8.66, 34.9], [-2.09, 2.71, 33.94], [-0.04, 1.6, 33.03], [3.38, 7.18, 32.12], [2.92, 8.66, 31.16], [-0.5, 3.08, 30.42], [2.92, 8.65, 28.56], [-0.5, 3.09, 27.76], [-0.05, 1.6, 26.8], [-2.12, 2.7, 26.06], [1.32, 8.29, 47.04], [-0.73, 9.41, 46.32], [-0.27, 7.92, 45.38], [0.87, 9.78, 44.48], [-0.27, 7.92, 43.57], [0.19, 6.43, 42.62], [1.32, 8.29, 41.87], [-0.72, 9.41, 40.05], [1.33, 8.29, 39.27], [1.78, 6.8, 38.25], [-0.27, 7.92, 37.48], [0.87, 9.78, 35.65], [-0.27, 7.92, 34.9], [-0.72, 9.41, 33.94], [1.33, 8.29, 33.03], [0.19, 6.43, 32.12], [-0.27, 7.92, 31.16], [0.87, 9.78, 30.42], [-0.27, 7.91, 28.58], [0.86, 9.77, 27.79], [1.29, 8.28, 26.84], [-0.69, 9.36, 25.99], [-1.86, 7.55, 47.04], [-3.91, 8.66, 46.32], [-3.46, 7.18, 45.38], [-2.32, 9.04, 44.48], [-3.46, 7.18, 43.57], [-3.0, 5.69, 42.62], [-1.86, 7.55, 41.87], [-3.91, 8.66, 40.05], [-1.86, 7.55, 39.27], [-1.41, 6.06, 38.25], [-3.46, 7.18, 37.48], [-2.32, 9.04, 35.65], [-3.46, 7.18, 34.9], [-3.91, 8.66, 33.94], [-1.86, 7.55, 33.03], [-3.0, 5.69, 32.12], [-3.46, 7.18, 31.16], [-2.32, 9.04, 30.42], [-3.46, 7.18, 28.57], [-2.3, 9.05, 27.74], [-1.86, 7.53, 26.92], [-3.87, 8.61, 26.02], [-3.69, 13.5, 47.04], [3.37, 7.18, 46.32], [-5.28, 13.13, 45.38], [-8.69, 7.55, 44.48], [-5.28, 13.13, 43.57], [-4.82, 11.64, 42.62], [-3.69, 13.5, 41.87], [3.37, 7.18, 40.05], [-3.68, 13.5, 39.27], [-3.23, 12.01, 38.25], [-5.28, 13.13, 37.48], [-8.69, 7.55, 35.65], [-5.28, 13.13, 34.9], [3.38, 7.18, 33.94], [-3.68, 13.5, 33.03], [-4.82, 11.64, 32.12], [-5.28, 13.12, 31.16], [-8.69, 7.55, 30.42], [-5.26, 13.13, 28.54], [-8.7, 7.55, 27.7], [-3.69, 13.51, 26.77], [3.31, 7.18, 25.99], [2.24, 5.32, 47.04], [0.18, 6.43, 46.32], [0.64, 4.95, 45.38], [1.78, 6.81, 44.48], [0.64, 4.95, 43.57], [1.1, 3.46, 42.62], [2.24, 5.32, 41.87], [0.19, 6.43, 40.05], [2.24, 5.32, 39.27], [-6.42, 11.27, 38.25], [0.64, 4.95, 37.48], [1.78, 6.8, 35.65], [0.64, 4.95, 34.9], [0.19, 6.43, 33.94], [2.24, 5.32, 33.03], [1.1, 3.46, 32.12], [0.64, 4.94, 31.16], [1.79, 6.8, 30.43], [0.65, 4.94, 28.57], [1.76, 6.79, 27.75], [2.22, 5.32, 26.83], [0.12, 6.44, 26.0], [-5.96, 9.78, 47.04], [1.1, 3.46, 46.32], [-7.56, 9.41, 45.38], [-6.42, 11.27, 44.48], [-7.56, 9.41, 43.57], [-7.1, 7.92, 42.62], [-5.96, 9.78, 41.87], [1.1, 3.46, 40.05], [-5.96, 9.78, 39.27], [-5.51, 8.29, 38.25], [-7.56, 9.41, 37.48], [-6.42, 11.27, 35.65], [-7.56, 9.41, 34.9], [1.1, 3.46, 33.94], [-5.96, 9.78, 33.03], [-7.1, 7.92, 32.12], [-7.55, 9.41, 31.16], [-6.41, 11.26, 30.42], [-7.55, 9.4, 28.53], [-6.38, 11.27, 27.73], [-5.91, 9.79, 26.81], [1.12, 3.46, 26.03]], "largest_force_eV_per_A": 0.059}, "notes_on_the_results": {"warnings": ["The joined cell has rearranged, moving an atom of Mg in MgTe by 1.6 Å, and another search could end elsewhere."]}, "run_times": ["structure search with the learned potential PET-MAD and D3 (280 atoms): 553 s on 16 vCPUs (AMD EPYC).", "r²SCAN+rVV10 potentials and edges of a bulk crystal in our DFT code (4 atoms): 13 s on 16 vCPUs (AMD EPYC).", "HSE06 band edges of a bulk crystal in our DFT code (4 atoms): 11 s on 16 vCPUs (AMD EPYC).", "r²SCAN+rVV10 relaxation of a slab in our DFT code, 6 runs (60 to 280 atoms): 48 to 3,668 s each on 16 vCPUs (Intel Xeon).", "r²SCAN+rVV10 single point of a slab in our DFT code, 4 runs (220 to 280 atoms): 110 to 913 s each on 60 vCPUs (AMD EPYC, Intel Xeon).", "r²SCAN+rVV10 single point of a slab in our DFT code (60 atoms): 83 s on 16 vCPUs (Intel Xeon)."]}